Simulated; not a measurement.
{"material": "P4₂/mnm GeO₂(100) on Pm-3m KHgF₃(100)", "family": "junctions of semiconductors and insulators", "design": {"substrate": "KHgF3", "film": "GeO2", "fit": 1}, "method": "One abrupt interface between two stoichiometric slabs in vacuum, at 0 K, with the film strained to the substrate. Indices are on the axes of each space group's standard setting. Each crystal was relaxed beforehand in r²SCAN+rVV10 in VASP. The learned potential PET-MAD ranked its faces and endings, and with D3 chose the arrangement, and but for magnetic metals and some other magnets set the film's thinning and inner displacements and each slab's far face, which DFT holds as they are. r²SCAN+rVV10 in our DFT code (PAW, 480 eV, dipole correction) relaxed up to 6 Å on each side of the interface, and the same atoms of each slab alone, for up to three pairs of endings. The values are those of the pair with the highest work of separation less the cost of its two cuts, which is the potential's less what the bare slabs gain in DFT. Band edges are those of the unstrained bulk crystals in HSE06, plus any spin–orbit shift from r²SCAN in VASP, lined up by the atoms' potentials in each slab's middle, and followed to the interface along any field there.", "check_against_measurements": {"summary": "The valence offsets were compared with published measurements on 103 pairs, whatever face was measured, and the conduction offsets on 40, many of them derived from measured gaps. They were 0.91 and 0.93 eV off (root mean square). Half of the valence offsets were within 0.38 eV, but 19 missed by over 1 eV, and the worst by 3.9 eV. Sorted afterwards, those with a face that is said to be made neutral by a partly filled plane, or with a warning of a field, did no better than predicting no change, and those with a gap of over 6 eV were about 1.2 eV off. The work and the dipole are unchecked. About a fifth of the library was added after this comparison: most of its magnets, ordered alloys and semimetals, every crystal of over 24 atoms, and those with Pr, Nd or a noble gas.", "properties": {"valence offset": {"bar": "missed, with a mean error in a change of 0.92 eV, against a bar of 0.35 and 1.76 for predicting no change", "least_change_taken_as_resolved": "0.95 eV"}, "conduction offset": {"bar": "missed, with a mean error in a change of 0.70 eV, against a bar of 0.35 and 1.42 for predicting no change", "least_change_taken_as_resolved": "0.95 eV"}}}, "warnings": ["Nothing tests how far the two crystals would react in time, or whether this interface could be grown. Other faces, endings or oxygen contents can give very different values."], "caution": "Some of these results are doubtful; see the notes after them.", "substrate": {"formula": "KHgF3", "space_group": "Pm-3m", "lattice_lengths_A": [4.51, 4.51, 4.51], "face": "(100)", "cells_in_the_ending": 1, "outer_planes_before_relaxing": "HgF₂, KF at 2.3 Å", "on_the_relaxed_bare_face": "each element's outermost atom lies at a depth of 0.0 Å for F, 0.3 Å for Hg and 2.4 Å for K", "hse06_gap_eV": 2.17, "r2scan_rvv10_gap_without_spin_orbit_coupling_eV": 1.03, "spin_orbit_coupling_included": true, "bare_ionisation_energy_eV": 6.5, "bare_electron_affinity_eV": 4.34}, "film": {"formula": "GeO2", "space_group": "P4_2/mnm", "lattice_lengths_A": [4.4, 4.4, 2.875], "face": "(100)", "cells_in_the_ending": 1, "outer_planes_before_relaxing": "O, Ge at 0.9 Å, O at 1.7 Å, O at 2.2 Å", "on_the_relaxed_bare_face": "each element's outermost atom lies at a depth of 0.0 Å for O and 1.0 Å for Ge", "note": "The lattice lengths are the unstrained crystal's, and the bare levels the strained film's.", "hse06_gap_eV": 3.75, "r2scan_rvv10_gap_without_spin_orbit_coupling_eV": 2.51, "spin_orbit_coupling_included": true, "bare_ionisation_energy_eV": 9.49, "bare_electron_affinity_eV": 5.74}, "fit": "3 cells of GeO₂(100) on 2 of KHgF₃(100), with [010] along [010], in 40.7 Å² and 122 atoms; the film is strained by +4.6% and +2.5% in the plane and −3.4% along its normal", "values": {"valence_offset_eV": -0.36, "conduction_offset_eV": 1.23, "work_of_separation_J_per_m2": 1.56, "shortest_distance_across_A": 1.81, "interface_dipole_eV": 2.63, "alignment": "straddling (type I), with the lower conduction edge in KHgF₃ and the higher valence edge in KHgF₃"}, "standard_errors": {}, "definitions": {"valence_offset_eV": "The film's valence edge less the substrate's.", "conduction_offset_eV": "The film's conduction edge less the substrate's.", "work_of_separation_J_per_m2": "The energy to part the interface into two relaxed slabs, with the film still strained.", "shortest_distance_across_A": "The shortest distance between an atom of the substrate and one of the film.", "interface_dipole_eV": "How far joining raises the film's levels against the substrate's, from where a common vacuum level puts them."}, "search": ["the learned potential PET-MAD, with D3's dispersion, relaxed 32 placings of 2 pairs of endings, and has a work of separation of 1.36 J/m² for this one", "KHgF₃ ends, before relaxing and in one cell of its face, in HgF₂, KF at 2.3 Å", "GeO₂ ends, before relaxing and in one cell of its face, in O, Ge at 0.9 Å, O at 1.7 Å, O at 2.2 Å"], "other_endings": ["in the same DFT with KHgF₃ ending in KF, HgF₂ at 2.3 Å, which ranks 0.52 J/m² behind: valence offset −0.50 eV, conduction offset +1.08 eV, dipole +2.67 eV and work of separation 1.05 J/m², with a bare ionisation energy of 6.32 eV for KHgF₃ and Ge–F nearest across (its joined cell's furthest atom, of K, moved 1.71 Å; less sure, for states deep in a bare slab's gap and a rearranged joined cell)"], "bonding": "shortest distance across 1.81 Å (Ge–F, the film's atom first); contacts within 1.17 times their covalent radii and 0.7 Å of both atoms' shortest: Ge–F 4.9 per nm² at 1.81 Å, O–Hg 4.9 per nm² at 2.02–2.11 Å", "structure": {"cell_A": [[4.51, 0.0, 0.0], [0.0, 9.02, 0.0], [0.0, 0.0, 51.2]], "symbols": "K F Hg F F K F Hg F F K F Hg F F K F Hg F F K F Hg F F K F Hg F F K F Hg F F K F Hg F F K F Hg F F K F Hg F F O Ge O O Ge O O Ge O O Ge O O Ge O O Ge O O Ge O O Ge O O Ge O O Ge O O Ge O O Ge O O Ge O O Ge O O Ge O O Ge O O Ge O O Ge O O Ge O O Ge O O Ge O O Ge O O Ge O O Ge O", "substrate_atoms": 50, "positions_from_the_learned_potential_A": [[4.39, 8.71, 6.86], [2.13, 2.97, 6.5], [2.06, 2.16, 8.58], [4.32, 1.91, 8.26], [1.76, 8.96, 9.1], [4.23, 0.01, 10.91], [2.73, 2.24, 10.75], [2.26, 2.26, 12.98], [0.0, 2.26, 12.98], [2.26, 0.0, 12.98], [0.0, 0.0, 15.23], [2.26, 2.26, 15.23], [2.26, 2.26, 17.49], [0.0, 2.26, 17.49], [2.26, 0.0, 17.49], [0.0, 0.0, 19.74], [2.26, 2.26, 19.74], [2.26, 2.26, 22.0], [0.0, 2.26, 22.0], [2.26, 0.0, 22.0], [0.12, 8.69, 24.21], [2.4, 1.48, 24.25], [2.3, 2.32, 26.17], [0.5, 3.74, 27.39], [0.46, 0.74, 27.3], [4.39, 4.2, 6.86], [2.13, 7.48, 6.5], [2.06, 6.67, 8.58], [4.32, 6.42, 8.26], [1.76, 4.45, 9.1], [4.23, 4.52, 10.91], [2.73, 6.75, 10.75], [2.26, 6.77, 12.98], [0.0, 6.77, 12.98], [2.26, 4.51, 12.98], [0.0, 4.51, 15.23], [2.26, 6.77, 15.23], [2.26, 6.77, 17.49], [0.0, 6.77, 17.49], [2.26, 4.51, 17.49], [0.0, 4.51, 19.74], [2.26, 6.77, 19.74], [2.26, 6.77, 22.0], [0.0, 6.77, 22.0], [2.26, 4.51, 22.0], [4.38, 4.55, 23.76], [2.42, 7.2, 24.24], [2.23, 6.14, 26.23], [0.13, 6.43, 25.68], [2.13, 4.13, 24.85], [1.02, 3.71, 44.7], [1.5, 5.21, 43.74], [2.58, 3.72, 42.94], [0.22, 5.22, 42.44], [3.85, 3.72, 41.6], [3.01, 5.23, 40.74], [0.76, 3.72, 40.34], [1.59, 5.23, 39.48], [2.43, 3.73, 38.62], [0.18, 5.23, 38.22], [3.85, 3.72, 37.35], [3.01, 5.22, 36.49], [0.75, 3.72, 36.09], [1.59, 5.23, 35.23], [2.43, 3.73, 34.37], [0.18, 5.23, 33.97], [3.85, 3.72, 33.1], [2.98, 5.23, 32.27], [0.75, 3.72, 31.81], [1.6, 5.2, 31.02], [2.52, 3.75, 30.14], [0.29, 5.25, 29.66], [3.9, 3.73, 28.84], [3.1, 5.34, 28.02], [1.02, 6.71, 44.7], [1.5, 8.22, 43.74], [2.58, 6.73, 42.94], [0.22, 8.23, 42.44], [3.85, 6.73, 41.6], [3.01, 8.24, 40.74], [0.76, 6.73, 40.34], [1.59, 8.23, 39.48], [2.43, 6.73, 38.62], [0.18, 8.24, 38.22], [3.85, 6.73, 37.35], [3.01, 8.23, 36.49], [0.75, 6.73, 36.09], [1.59, 8.23, 35.23], [2.43, 6.73, 34.37], [0.18, 8.24, 33.97], [3.85, 6.73, 33.1], [3.02, 8.24, 32.27], [0.73, 6.73, 31.85], [1.59, 8.26, 31.01], [2.46, 6.72, 30.24], [0.31, 8.18, 29.64], [3.75, 6.73, 29.01], [3.05, 8.09, 28.0], [1.02, 0.7, 44.7], [1.5, 2.2, 43.74], [2.58, 0.72, 42.94], [0.22, 2.22, 42.44], [3.85, 0.72, 41.6], [3.01, 2.22, 40.74], [0.76, 0.72, 40.34], [1.59, 2.22, 39.48], [2.43, 0.72, 38.62], [0.18, 2.22, 38.22], [3.85, 0.72, 37.35], [3.01, 2.22, 36.49], [0.75, 0.71, 36.09], [1.59, 2.22, 35.23], [2.43, 0.72, 34.37], [0.18, 2.22, 33.97], [3.85, 0.72, 33.1], [3.01, 2.22, 32.25], [0.76, 0.72, 31.85], [1.64, 2.21, 30.94], [2.51, 0.68, 30.14], [0.29, 2.2, 29.65], [3.85, 0.63, 28.75], [3.01, 2.22, 28.13]], "relaxed_positions_A": [[4.39, 8.71, 6.86], [2.13, 2.97, 6.5], [2.06, 2.16, 8.58], [4.32, 1.91, 8.26], [1.76, 8.96, 9.1], [4.23, 0.01, 10.91], [2.73, 2.24, 10.75], [2.26, 2.26, 12.98], [0.0, 2.26, 12.98], [2.26, 0.0, 12.98], [0.0, 0.0, 15.23], [2.26, 2.26, 15.23], [2.26, 2.26, 17.49], [0.0, 2.26, 17.49], [2.26, 0.0, 17.49], [0.0, 0.0, 19.74], [2.26, 2.26, 19.74], [2.26, 2.26, 22.0], [0.0, 2.26, 22.0], [2.26, 0.0, 22.0], [-0.06, 8.56, 24.23], [1.65, 1.54, 24.26], [2.34, 2.19, 26.09], [0.67, 3.79, 27.31], [0.65, 0.73, 27.27], [4.39, 4.2, 6.86], [2.13, 7.48, 6.5], [2.06, 6.67, 8.58], [4.32, 6.42, 8.26], [1.76, 4.45, 9.1], [4.23, 4.52, 10.91], [2.73, 6.75, 10.75], [2.26, 6.77, 12.98], [0.0, 6.77, 12.98], [2.26, 4.51, 12.98], [0.0, 4.51, 15.23], [2.26, 6.77, 15.23], [2.26, 6.77, 17.49], [0.0, 6.77, 17.49], [2.26, 4.51, 17.49], [0.0, 4.51, 19.74], [2.26, 6.77, 19.74], [2.26, 6.77, 22.0], [0.0, 6.77, 22.0], [2.26, 4.51, 22.0], [4.57, 4.57, 23.72], [2.24, 7.15, 24.21], [2.08, 6.01, 26.26], [0.09, 6.37, 25.61], [2.34, 4.12, 24.84], [1.16, 3.75, 44.56], [1.64, 5.26, 43.61], [2.73, 3.77, 42.81], [0.37, 5.27, 42.31], [3.99, 3.77, 41.46], [3.15, 5.28, 40.61], [0.9, 3.77, 40.21], [1.74, 5.27, 39.34], [2.58, 3.78, 38.48], [0.32, 5.28, 38.08], [3.99, 3.77, 37.22], [3.15, 5.27, 36.36], [0.9, 3.77, 35.96], [1.74, 5.27, 35.09], [2.58, 3.78, 34.23], [0.32, 5.28, 33.83], [3.99, 3.77, 32.97], [3.15, 5.26, 32.12], [0.89, 3.77, 31.67], [1.73, 5.26, 30.88], [2.62, 3.79, 29.98], [0.43, 5.32, 29.52], [4.02, 3.78, 28.69], [3.24, 5.37, 27.9], [1.16, 6.76, 44.56], [1.64, 8.27, 43.61], [2.73, 6.78, 42.81], [0.37, 8.28, 42.31], [3.99, 6.78, 41.46], [3.15, 8.28, 40.61], [0.9, 6.78, 40.21], [1.74, 8.28, 39.34], [2.58, 6.78, 38.48], [0.32, 8.28, 38.08], [3.99, 6.78, 37.22], [3.15, 8.28, 36.36], [0.9, 6.77, 35.96], [1.74, 8.28, 35.09], [2.58, 6.78, 34.23], [0.32, 8.28, 33.83], [3.99, 6.78, 32.97], [3.16, 8.29, 32.12], [0.87, 6.77, 31.72], [1.74, 8.3, 30.88], [2.59, 6.77, 30.1], [0.43, 8.25, 29.55], [3.88, 6.81, 28.85], [3.25, 8.17, 27.83], [1.16, 0.75, 44.56], [1.64, 2.25, 43.61], [2.73, 0.77, 42.81], [0.37, 2.26, 42.31], [3.99, 0.76, 41.46], [3.15, 2.27, 40.61], [0.9, 0.76, 40.21], [1.74, 2.27, 39.34], [2.58, 0.77, 38.48], [0.32, 2.27, 38.08], [3.99, 0.76, 37.22], [3.15, 2.26, 36.36], [0.9, 0.76, 35.96], [1.74, 2.27, 35.09], [2.58, 0.77, 34.23], [0.32, 2.27, 33.83], [3.99, 0.76, 32.97], [3.15, 2.27, 32.1], [0.89, 0.77, 31.69], [1.76, 2.26, 30.79], [2.63, 0.74, 29.99], [0.4, 2.26, 29.51], [3.98, 0.68, 28.65], [3.16, 2.26, 27.93]], "largest_force_eV_per_A": 0.19}, "notes_on_the_results": {"warnings": ["The joined cell has rearranged, moving an atom of F in KHgF₃ by 1.9 Å, and another search could end elsewhere.", "The crystals have begun to react or mix, and the values include that. These atoms have lost at least half of their shortest bonds to their own crystal, and are bonded to the other: 1 F of KHgF₃ (from Hg to Ge).", "In the joined cell, through much of the slab of KHgF₃, some distances between neighbours have changed by about 0.5 Å beyond any strain, so it may no longer have the structure that is named."]}, "run_times": ["structure search with the learned potential PET-MAD and D3 (122 atoms): 477 s on 16 vCPUs (Intel Xeon).", "r²SCAN+rVV10 potentials and edges of a bulk crystal in our DFT code, 2 runs (5 to 6 atoms): 4 s each on 16 vCPUs (AMD EPYC).", "HSE06 band edges of a bulk crystal in our DFT code, 2 runs (5 to 6 atoms): 5 to 11 s each on 16 vCPUs (AMD EPYC, Intel Xeon).", "r²SCAN+rVV10 relaxation of a slab in our DFT code, 5 runs (50 to 122 atoms): 55 to 735 s each on 16 vCPUs (Intel Xeon).", "r²SCAN+rVV10 single point of a slab in our DFT code, 5 runs (50 to 122 atoms): 49 to 381 s each on 16 vCPUs (Intel Xeon)."]}